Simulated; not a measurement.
{"formula": "Na3Y2(BO3)3", "space_group": "Amm2", "property": "effective masses", "method": {"name": "r²SCAN without spin–orbit coupling or phonons, as the bare bands' conductivity masses, averaged over each edge's carriers at 300 K", "program": "The DFT code and BoltzTraP2 26.3.1", "known_error": "In our tests against HSE06 with spin–orbit coupling, r²SCAN's mean masses were 8% off for the electrons of 12 semiconductors and 13% off for the holes of nine, which were mostly too light."}, "notes": ["A carrier's mass is the harmonic mean over directions.", "The distance to the next band is the least at one k-point, among the states within 0.1 eV of the edge.", "The remaining notes are on the crystal's structure and ground state.", "The gap in r²SCAN is typically 20 to 30% too narrow, by our tests."], "values": {"electron_mass_mₑ": 0.57, "electron_masses_by_direction_mₑ": {"along c": 0.52, "along a": 0.53, "along b": 0.66}, "electron_density_of_states_mass_mₑ": 0.56, "effective_density_of_conduction_states_at_300_K_per_cm3": 1.1e+19, "conduction_bottom_at": "Γ", "distance_to_the_next_conduction_band_eV": 1.52, "hole_mass_mₑ": 2.7, "hole_masses_by_direction_mₑ": {"along a": 1.7, "along c": 2.7, "along b": 6.5}, "hole_density_of_states_mass_mₑ": 3.0, "effective_density_of_valence_states_at_300_K_per_cm3": 1.3e+20, "valence_top_at": "Γ", "distance_to_the_next_valence_band_eV": 0.14}, "structure": {"cell": {"a": 5.059, "b": 10.964, "c": 6.768}, "sites": [["Na", "2a", 0, 0, 0], ["Na", "2a", 0, 0, 0.4494], ["Na", "2b", 0.5, 0, 0.6959], ["Y", "4e", 0.5, 0.2101, 0.333], ["B", "2b", 0.5, 0, 0.1122], ["B", "4d", 0, 0.2235, 0.6558], ["O", "2b", 0.5, 0, 0.3172], ["O", "4d", 0, 0.1619, 0.2342], ["O", "4e", 0.5, 0.1089, 0.0145], ["O", "8f", 0.2377, 0.1646, 0.6247]], "relaxed_in": "r²SCAN", "starting_structure": "a guess, made by putting other elements into another crystal's structure, and relaxing or resizing it with learned potentials"}, "ground_state": {"method": "r²SCAN", "program": "dft", "energy_above_hull_meV_per_atom": 12, "magnetic_order": "none"}, "run_times": {"this_property": ["r²SCAN single point with band energies, 5 runs (17 atoms, 75 k-points): from 9 s (bands at 145 k-points) to 58 s (bands at 320 k-points) on 16 vCPUs, summing to 2.4 min.", "BoltzTraP2, band interpolation and Boltzmann transport (17 atoms, 4 bands, 259 irreducible k-points): 6 s on 4 vCPUs (AMD EPYC).", "Together these used 39 vCPU-minutes."]}}